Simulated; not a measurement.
{"formula": "Bi12NbO20", "space_group": "I23", "property": "Bader charges", "method": {"name": "r²SCAN, with Bader's analysis of the density", "program": "our DFT code", "known_error": "In our tests on over 100 crystals, our DFT code's and VASP's mean charges of an element differed by 0.01 e in the median, and by about 0.3 e at most, in perchlorates, where our DFT code's match a calculation with all the electrons."}, "notes": ["A Bader charge is not an oxidation state: in a salt it's usually smaller, and in an alloy it also counts how the atoms share the space.", "Our own script averages the atoms' charges, and gives any maximum of the density on a bond between two like atoms of a non-metal or metalloid to those atoms.", "Electrons between the atoms, as in an electride, count as an atom's unless the density has a maximum there.", "The values leave out spin–orbit coupling."], "caution": "The crystal's structure or ground state is in some doubt; see the notes after the results.", "values": {"mean_charges_e": {"Bi": 1.84, "Nb": 2.63, "O": -1.23}, "mean_basin_volumes_Å3": {"Bi": 20.5, "Nb": 10.9, "O": 14.6}}, "structure": {"cell": {"a": 10.313}, "sites": [["Bi", "24f", 0.0211, 0.1768, 0.3246], ["Nb", "2a", 0, 0, 0], ["O", "8c", 0.1914, 0.1914, 0.1914], ["O", "8c", 0.396, 0.396, 0.396], ["O", "24f", 0.0096, 0.366, 0.7463]], "relaxed_in": "r²SCAN", "starting_structure": "a guess, made by putting other elements into another crystal's structure, and relaxing or resizing it with learned potentials"}, "ground_state": {"method": "r²SCAN", "program": "our DFT code", "energy_above_hull_meV_per_atom": 31, "magnetic_order": "none"}, "notes_on_the_results": {"notes": ["The remaining notes are on the crystal's structure and ground state.", "The ground state's Fermi level lies about 0.4 eV above a gap of about 2.8 eV, with 1 electron between them for every 33 atoms. A functional without exact exchange, or a high symmetry, can spread out a carrier that the real crystal traps."]}, "run_times": {"this_property": ["Our DFT code, r²SCAN single point with Bader charges (33 atoms, 6×6×6 k-mesh): 29 s on 16 vCPUs (AMD EPYC)."]}}